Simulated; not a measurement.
{"material": "Pm-3m Sr₃SnO(110) on F-43m ZnSe(110)", "family": "metals on semiconductors and insulators", "design": {"substrate": "ZnSe", "film": "Sr3SnO", "fit": 1}, "method": "One abrupt interface between two stoichiometric slabs in vacuum, at 0 K, with the film strained to the substrate. Indices are on the axes of each space group's standard setting. Each crystal was relaxed beforehand in r²SCAN+rVV10 in VASP. The learned potential PET-MAD ranked its faces and endings, and with D3 chose the arrangement, and but for magnetic metals and some other magnets set the film's thinning and inner displacements and each slab's far face, which DFT holds as they are. r²SCAN+rVV10 in our DFT code (PAW, 480 eV, dipole correction) relaxed up to 6 Å on each side of the interface, and the same atoms of each slab alone, for up to three pairs of endings. The values are those of the pair with the highest work of separation less the cost of its two cuts, which is the potential's less what the bare slabs gain in DFT. Band edges are those of the unstrained bulk crystals in HSE06, plus any spin–orbit shift from r²SCAN in VASP, lined up by the atoms' potentials in each slab's middle, and followed to the interface along any field there.", "check_against_measurements": {"summary": "The barriers were compared with published measurements on 249 pairs, whatever face was measured and with a pair's two barriers related by its measured gap, and were 0.45 eV off for electrons and 0.53 for holes (root mean square), with the largest misses on wide gaps. Their differences between two substrates under one metal beat predicting none, though for electrons only narrowly without the gaps of over 5 eV, but those between two metals on one substrate didn't: they were 0.44 eV off against 0.38, though 70% of those measured at 0.2 eV or more had the right sign. The works were compared with those of 62 pairs, mostly from liquid drops on ceramics or glass and then raised by 28% (the median by which the solid metals' calculated surface energies exceed their liquids' measured surface tensions), and were 0.76 J/m² too high on average, most of all on nitrides, SiC and diamond, and their differences were worse than predicting none (1.04 against 0.54 J/m²). The dipole is unchecked. Where two metals' barriers were calculated to differ by 0.65 eV or more, the measured difference was typically a third of that, so a ranking of metals is the calculation's, and may not hold in real contacts. The 25 electron barriers that were calculated at 0.6 eV or less, with 1.5 eV or more for holes, were 0.5 eV too low on average. About a fifth of the library was added after this comparison: most of its magnets, ordered alloys and semimetals, every crystal of over 24 atoms, and those with Pr, Nd or a noble gas. Eleven electron barriers with those metals, seven of them Cr's, were then 0.77 eV off, or 0.43 without Cr on BN, which was 2.2 eV too low. Three more were stopped unfinished.", "properties": {"electron barrier": {"bar": "missed, with an error in a change of substrate of 0.63 eV, against a bar of 0.40 and 1.31 for predicting no change", "least_change_taken_as_resolved": "0.65 eV"}, "hole barrier": {"bar": "missed, with an error in a change of substrate of 0.80 eV, against a bar of 0.40 and 1.71 for predicting no change", "least_change_taken_as_resolved": "0.8 eV"}}, "failed": {"a barrier's change between two metals on one substrate": "an error of 0.44 eV, against a bar of 0.40 and 0.38 for predicting no change", "work of separation": "an error in a change of 1.04 J/m², against a bar of 0.45 and 0.54 for predicting no change"}}, "known_limit": "Against measurements of liquid metals on crystals with a gap, this method's works of separation did worse than predicting no change. They are those of ideal, clean faces, and can be many times the measured ones, above all on diamond, SiC and nitrides. Our DFT code often warns that a k-mesh, which is shifted off Γ, lacks the crystal's symmetry. For 107 bulk crystals with that warning, the HSE06 gaps were within 0.1 eV of VASP's. Its effect on the slabs is untested.", "warnings": ["Nothing tests how far the two crystals would react in time, or whether this interface could be grown. Other faces, endings or oxygen contents can give very different values."], "caution": "Some of these results are doubtful; see the notes after them.", "substrate": {"formula": "ZnSe", "space_group": "F-43m", "lattice_lengths_A": [5.645, 5.645, 5.645], "face": "(110)", "cells_in_the_ending": 1, "outer_planes_before_relaxing": "ZnSe, ZnSe at 2.0 Å", "on_the_relaxed_bare_face": "each element's outermost atom lies at a depth of 0.0 Å for Se and 0.6 Å for Zn", "hse06_gap_eV": 2.34, "r2scan_rvv10_gap_without_spin_orbit_coupling_eV": 1.87, "spin_orbit_coupling_included": true, "bare_ionisation_energy_eV": 6.18, "bare_electron_affinity_eV": 3.84}, "film": {"formula": "Sr3SnO", "space_group": "Pm-3m", "lattice_lengths_A": [5.131, 5.131, 5.131], "face": "(110)", "cells_in_the_ending": 1, "outer_planes_before_relaxing": "Sr, SrSnO at 1.8 Å (the cut goes through a plane of Sr₂, and leaves it partly filled, with Sr)", "on_the_relaxed_bare_face": "each element's outermost atom lies at a depth of 0.0 Å for Sr, 1.5 Å for O and 1.6 Å for Sn", "note": "The lattice lengths are the unstrained crystal's, and the bare levels the strained film's.", "bare_work_function_eV": 2.02}, "fit": "2 cells of Sr₃SnO(110) on 3 of ZnSe(110), with [1-10] along [1-1-2], in 67.6 Å² and 100 atoms; the film is strained by −4.7% and −4.7% in the plane and +2.6% along its normal", "values": {"electron_barrier_eV": 0.35, "hole_barrier_eV": 1.99, "work_of_separation_J_per_m2": 1.12, "shortest_distance_across_A": 2.46, "interface_dipole_eV": -2.17}, "standard_errors": {}, "definitions": {"electron_barrier_eV": "The substrate's conduction edge less the Fermi level.", "hole_barrier_eV": "The Fermi level less the substrate's valence edge.", "work_of_separation_J_per_m2": "The energy to part the interface into two relaxed slabs, with the film still strained.", "shortest_distance_across_A": "The shortest distance between an atom of the substrate and one of the film.", "interface_dipole_eV": "How far joining raises the film's levels against the substrate's, from where a common vacuum level puts them."}, "search": ["the learned potential PET-MAD, with D3's dispersion, relaxed 32 placings, and has a work of separation of 0.81 J/m² for this one", "ZnSe ends, before relaxing and in one cell of its face, in ZnSe, ZnSe at 2.0 Å", "Sr₃SnO ends, before relaxing and in one cell of its face, in Sr, SrSnO at 1.8 Å (the cut goes through a plane of Sr₂, and leaves it partly filled, with Sr)"], "other_endings": [], "bonding": "shortest distance across 2.46 Å (Sn–Zn, the film's atom first); contacts within 1.17 times their covalent radii and 0.7 Å of both atoms' shortest: Sn–Zn 3.0 per nm² at 2.46–2.66 Å, Sr–Se 11.8 per nm² at 2.97–3.63 Å, Sr–Zn 3.0 per nm² at 3.35–3.40 Å", "structure": {"cell_A": [[3.991, 5.645, 0.0], [-7.983, 5.645, 0.0], [0.0, 0.0, 48.0]], "symbols": "Zn Se Zn Se Zn Se Zn Se Zn Se Zn Se Zn Se Zn Se Zn Se Zn Se Zn Se Zn Se Zn Se Zn Se Zn Se Zn Se Zn Se Zn Se Zn Se Zn Se Zn Se Zn Se Zn Se Zn Se Zn Se Zn Se Zn Se Zn Se Zn Se Zn Se Sr Sr Sn O Sr Sr Sr Sn O Sr Sr Sr Sn O Sr Sr Sr Sn O Sr Sr Sr Sn O Sr Sr Sr Sn O Sr Sr Sr Sn O Sr Sr Sr Sn O Sr", "substrate_atoms": 60, "positions_from_the_learned_potential_A": [[-2.0, 8.88, 7.38], [-3.99, 4.36, 6.75], [-3.99, 5.63, 8.82], [-2.0, 7.05, 8.92], [-1.99, 8.48, 10.92], [-3.99, 9.9, 10.87], [-3.99, 5.64, 12.89], [-2.0, 7.06, 12.89], [-2.0, 8.47, 14.88], [-3.99, 9.88, 14.88], [-3.99, 5.64, 16.88], [-2.0, 7.06, 16.88], [-2.0, 8.47, 18.88], [-3.99, 9.88, 18.88], [-3.96, 5.7, 20.76], [-1.94, 7.04, 20.86], [-1.99, 8.59, 22.7], [-4.09, 9.86, 22.79], [-3.81, 6.11, 23.98], [-2.06, 7.46, 24.83], [1.99, 3.24, 7.38], [-3.99, 10.0, 6.75], [-3.99, 11.28, 8.82], [-5.99, 7.05, 8.92], [2.0, 2.83, 10.92], [0.0, 4.25, 10.87], [0.0, 0.0, 12.89], [-5.99, 7.06, 12.89], [2.0, 2.82, 14.88], [0.0, 4.23, 14.88], [0.0, 0.0, 16.88], [-5.99, 7.06, 16.88], [2.0, 2.82, 18.88], [0.0, 4.23, 18.88], [3.94, 5.68, 20.79], [-6.01, 7.04, 20.9], [1.85, 2.85, 22.84], [0.01, 4.34, 23.16], [-0.17, 0.32, 24.37], [-5.96, 6.84, 24.97], [-2.0, 3.24, 7.38], [-0.0, 4.36, 6.75], [0.0, 5.63, 8.82], [2.0, 7.05, 8.92], [-1.99, 2.83, 10.92], [-3.99, 4.25, 10.87], [0.0, 5.64, 12.89], [-2.0, 1.41, 12.89], [-2.0, 2.82, 14.88], [-3.99, 4.23, 14.88], [0.0, 5.64, 16.88], [2.0, 7.06, 16.88], [-2.0, 2.82, 18.88], [-3.99, 4.23, 18.88], [0.04, 5.54, 20.97], [1.97, 7.07, 20.93], [-1.86, 2.82, 22.93], [-3.91, 4.19, 22.7], [-0.2, 6.38, 26.07], [-1.97, 1.66, 25.15], [-1.27, 9.12, 41.25], [-0.68, 5.71, 40.13], [-2.59, 3.01, 39.6], [-2.43, 7.48, 39.85], [-3.56, 5.87, 38.03], [-1.63, 8.61, 37.79], [-2.54, 3.08, 36.04], [-0.57, 5.86, 35.99], [-4.55, 4.47, 36.04], [-1.56, 8.7, 34.17], [-3.55, 5.88, 34.17], [-0.55, 5.89, 32.24], [-2.57, 3.04, 32.29], [-2.55, 7.27, 32.29], [-3.73, 5.8, 30.57], [-1.59, 8.7, 30.28], [-2.62, 2.92, 28.17], [-0.56, 5.8, 28.61], [-4.5, 4.59, 28.56], [-3.47, 6.34, 27.19], [2.73, 6.3, 41.25], [-4.67, 8.53, 40.13], [-6.58, 5.83, 39.6], [1.57, 4.66, 39.85], [0.43, 3.05, 38.03], [2.36, 5.78, 37.79], [-6.53, 5.91, 36.04], [-4.57, 8.68, 35.99], [-0.56, 1.65, 36.04], [2.44, 5.88, 34.17], [0.44, 3.06, 34.17], [-4.53, 8.74, 32.33], [-6.57, 5.86, 32.42], [1.42, 4.48, 32.31], [0.44, 2.92, 30.5], [2.47, 5.88, 30.32], [-6.76, 5.59, 28.05], [-4.65, 8.68, 28.89], [-0.43, 1.76, 28.54], [0.72, 3.25, 26.87]], "relaxed_positions_A": [[-2.0, 8.88, 7.38], [-3.99, 4.36, 6.75], [-3.99, 5.63, 8.82], [-2.0, 7.05, 8.92], [-1.99, 8.48, 10.92], [-3.99, 9.9, 10.87], [-3.99, 5.64, 12.89], [-2.0, 7.06, 12.89], [-2.0, 8.47, 14.88], [-3.99, 9.88, 14.88], [-3.99, 5.64, 16.88], [-2.0, 7.06, 16.88], [-2.0, 8.47, 18.88], [-3.99, 9.88, 18.88], [-4.02, 5.6, 20.84], [-2.02, 6.99, 20.82], [-2.14, 8.32, 22.83], [-3.99, 9.88, 23.16], [-4.21, 5.8, 24.25], [-1.92, 6.51, 24.6], [1.99, 3.24, 7.38], [-3.99, 10.0, 6.75], [-3.99, 11.28, 8.82], [-5.99, 7.05, 8.92], [2.0, 2.83, 10.92], [0.0, 4.25, 10.87], [0.0, 0.0, 12.89], [-5.99, 7.06, 12.89], [2.0, 2.82, 14.88], [0.0, 4.23, 14.88], [0.0, 0.0, 16.88], [-5.99, 7.06, 16.88], [2.0, 2.82, 18.88], [0.0, 4.23, 18.88], [4.01, 5.54, 21.0], [-5.99, 7.01, 20.87], [2.01, 2.84, 22.79], [0.09, 4.25, 22.86], [-0.21, 0.13, 25.67], [-6.06, 7.13, 24.93], [-2.0, 3.24, 7.38], [-0.0, 4.36, 6.75], [0.0, 5.63, 8.82], [2.0, 7.05, 8.92], [-1.99, 2.83, 10.92], [-3.99, 4.25, 10.87], [0.0, 5.64, 12.89], [-2.0, 1.41, 12.89], [-2.0, 2.82, 14.88], [-3.99, 4.23, 14.88], [0.0, 5.64, 16.88], [2.0, 7.06, 16.88], [-2.0, 2.82, 18.88], [-3.99, 4.23, 18.88], [0.03, 5.62, 20.89], [2.04, 7.01, 20.84], [-1.85, 2.81, 22.78], [-4.06, 4.02, 22.74], [-0.03, 7.87, 26.02], [-1.89, 1.85, 24.99], [-1.21, 11.09, 40.68], [-0.63, 7.68, 39.56], [-2.54, 4.98, 39.03], [-2.38, 9.45, 39.28], [-3.51, 7.84, 37.46], [-1.58, 10.58, 37.22], [-2.49, 5.06, 35.47], [-0.52, 7.83, 35.42], [-4.5, 6.44, 35.47], [-1.5, 10.68, 33.6], [-3.5, 7.85, 33.6], [-0.5, 7.85, 31.81], [-2.51, 5.0, 31.79], [-2.5, 9.27, 31.77], [-3.56, 7.72, 30.04], [-1.48, 10.62, 29.82], [-2.64, 4.89, 27.62], [-0.67, 7.76, 28.4], [-4.4, 6.51, 28.15], [-3.42, 8.22, 26.51], [2.78, 8.27, 40.68], [-4.62, 10.51, 39.56], [-6.53, 7.8, 39.03], [1.62, 6.63, 39.28], [0.48, 5.02, 37.46], [2.42, 7.76, 37.22], [-6.48, 7.88, 35.47], [-4.52, 10.65, 35.42], [-0.51, 3.62, 35.47], [2.49, 7.85, 33.6], [0.49, 5.03, 33.6], [-4.51, 10.69, 31.7], [-6.53, 7.84, 31.73], [1.48, 6.44, 31.74], [0.4, 4.97, 29.87], [2.42, 7.89, 29.77], [-6.6, 7.61, 27.98], [-4.68, 10.61, 28.16], [-0.47, 3.69, 28.02], [0.52, 4.68, 25.96]], "largest_force_eV_per_A": 0.031}, "notes_on_the_results": {"warnings": ["Sr₃SnO has few states at its Fermi level, which its faces, strain or doping can therefore move, and it's calculated without spin–orbit coupling.", "The joined cell has rearranged, moving an atom of Zn in ZnSe by 2.5 Å, and another search could end elsewhere."]}, "run_times": ["structure search with the learned potential PET-MAD and D3 (100 atoms): 188 s on 16 vCPUs (AMD EPYC).", "r²SCAN+rVV10 potentials and edges of a bulk crystal in our DFT code (2 atoms): 5 s on 16 vCPUs (Intel Xeon).", "HSE06 band edges of a bulk crystal in our DFT code (2 atoms): 6 s on 16 vCPUs (AMD EPYC).", "r²SCAN+rVV10 relaxation of a slab in our DFT code, 3 runs (60 to 100 atoms): 30 to 1,864 s each on 16 vCPUs (Intel Xeon).", "r²SCAN+rVV10 single point of a slab in our DFT code (100 atoms): 1,953 s on 60 vCPUs (Intel Xeon).", "r²SCAN+rVV10 single point of a slab in our DFT code (60 atoms): 314 s on 16 vCPUs (Intel Xeon).", "r²SCAN+rVV10 relaxation of a slab in our DFT code (40 atoms): 158 s on 16 vCPUs (Intel Xeon).", "r²SCAN+rVV10 single point of a slab in our DFT code (40 atoms): 390 s on 16 vCPUs (Intel Xeon)."]}